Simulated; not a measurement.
{"formula": "Ba2Ca2P2Se", "space_group": "I4/mmm", "property": "Seebeck coefficient against doping and temperature", "of": {"carriers": "electrons"}, "method": {"name": "Boltzmann equation at a constant relaxation time, on HSE06's bands with spin–orbit coupling, as our own script fitted them to its levels and r²SCAN's", "program": "The DFT code and BoltzTraP2 26.3.1", "known_error": "In our tests on 16 doped crystals with gaps under 1 eV in r²SCAN, it missed 66 measured coefficients by 20 μV/K in the median, and nine in ten by under 70. Our checks add no k-points between the lines that a note describes, so a value can occasionally be off by several times what they show, above all where many bands cross near an edge, as in a supercell."}, "notes": ["Each mass is that of one parabolic band with as many electrons and the same conductivity or Seebeck coefficient. Those are of the electrons alone, and count the undoped crystal's own among them.", "The values without an axis are for grains of all orientations side by side.", "While one sign of carrier conducts, the coefficient depends on how the relaxation time changes with energy, and not on its length. The second set of values has scattering in proportion to the density of states, which in doped crystals missed measurements by more, nearly always falling short, and sometimes had the wrong sign.", "The highest power factor is sought among the dopings of 10¹⁷ to 10²¹ per cm³ that give the coefficient the carriers' own sign, and leave the Fermi level within 0.5 eV of the gap.", "Doping only moves the Fermi level in the static crystal's bands, which is crude at 10²¹ per cm³. Phonon drag and polarons are left out, and whether the crystal can be so doped or so heated isn't calculated."], "caution": "Some of these results are doubtful; see the notes after them.", "structure": {"cell": {"a": 5.207, "c": 16.902}, "sites": [["Ba", "4e", 0, 0, 0.1854], ["Ca", "4c", 0, 0.5, 0], ["P", "4e", 0, 0, 0.3754], ["Se", "2a", 0, 0, 0]], "relaxed_in": "r²SCAN+rVV10", "starting_structure": "a guess, made by putting other elements into a structure that a learned potential had relaxed, and scaling its cell"}, "values": {"net_doping_per_cm3": [1e+18, 1e+19, 1e+20, 1e+21], "seebeck_coefficient_microvolt_per_K": {"300 K": [-390, -202, -69, null], "600 K": [-488, -293, -126, null], "900 K": [-518, -350, -169, null]}, "seebeck_coefficient_with_scattering_by_density_of_states_microvolt_per_K": {"300 K": [-339, -152, -25, null], "600 K": [-425, -231, -70, null], "900 K": [-473, -285, -111, null]}, "seebeck_coefficient_by_axis_microvolt_per_K": {"a": {"300 K": [-391, -202, -71, null], "600 K": [-490, -296, -129, null], "900 K": [-536, -354, -172, null]}, "c": {"300 K": [-384, -194, -37, null], "600 K": [-454, -257, -65, null], "900 K": [-267, -289, -95, null]}}, "conductivity_over_relaxation_time_1e18_per_ohm_m_s": {"300 K": [0.075, 0.73, 6.1, null], "600 K": [0.066, 0.65, 5.7, null], "900 K": [0.061, 0.58, 5.2, null]}, "conductivity_over_relaxation_time_by_axis_1e18_per_ohm_m_s": {"a": {"300 K": [0.1, 1.0, 8.6, null], "600 K": [0.092, 0.9, 8.0, null], "900 K": [0.086, 0.81, 7.5, null]}, "c": {"300 K": [0.019, 0.18, 1.2, null], "600 K": [0.014, 0.14, 0.93, null], "900 K": [0.013, 0.099, 0.7, null]}}, "undoped_seebeck_coefficient_microvolt_per_K": {"600 K": -237, "900 K": -199}, "undoped_seebeck_coefficient_with_scattering_by_density_of_states_microvolt_per_K": {"600 K": -713, "900 K": -492}, "undoped_seebeck_coefficient_by_axis_microvolt_per_K": {"a": {"600 K": -645, "900 K": -436}, "c": {"600 K": 751, "900 K": 548}}, "undoped_conductivity_over_relaxation_time_1e18_per_ohm_m_s": {"600 K": 0.0004, "900 K": 0.017}, "undoped_conductivity_over_relaxation_time_by_axis_1e18_per_ohm_m_s": {"a": {"600 K": 0.00043, "900 K": 0.019}, "c": {"600 K": 0.00035, "900 K": 0.012}}, "undoped_carriers_of_each_sign_per_cm3": {"600 K": 3900000000000000.0, "900 K": 2e+17}, "fermi_level_above_the_conduction_band_bottom_eV": {"300 K": [-0.05, 0.02, 0.15, null], "600 K": [-0.17, -0.04, 0.13, null], "900 K": [-0.3, -0.12, 0.09, null]}, "conductivity_mass_in_electron_masses": {"300 K": [0.38, 0.38, 0.46, null], "600 K": [0.43, 0.43, 0.5, null], "900 K": [0.48, 0.49, 0.54, null]}, "seebeck_mass_in_electron_masses": {"300 K": [0.45, 0.45, 0.51, null], "600 K": [0.48, 0.48, 0.52, null], "900 K": [0.5, 0.51, 0.52, null]}, "highest_power_factor_over_relaxation_time_1e10_W_per_m_K2_s": {"300 K": 3.3, "600 K": 9.0, "900 K": 15}, "doping_at_that_power_factor_per_cm3": {"300 K": 3e+19, "600 K": 8e+19, "900 K": 1e+20}, "seebeck_coefficient_at_that_power_factor_microvolt_per_K": {"300 K": -132, "600 K": -137, "900 K": -151}, "gap_of_these_bands_eV": 1.0}, "ground_state": {"method": "r²SCAN+rVV10", "program": "dft", "energy_above_hull_meV_per_atom": 349, "magnetic_order": "none"}, "notes_on_the_results": {"notes": ["The bands are r²SCAN's, corrected by a fit to HSE06's own levels at 44 k-points. Near the edges the fit misses a point that is left out of it by about 5 meV, on average.", "The bands have a gap of 1.00 eV, against a gap of 0.68 eV in r²SCAN with spin–orbit coupling.", "Within 0.3 eV of their bottom, the conduction bands have minima at the zone-boundary point k = (0, 0, 1) (one valley). Here k is in the reciprocal axes of the conventional cell. Valleys with a barrier of under 15 meV between them count as one. Where two bands cross, the interpolation can make the crossing look like a valley.", "The sums count the calculated bands' states within 1.2 eV of the band edges, with BoltzTraP2's limit on the Fermi function's argument (fd._FD_XMAX) set to 60. For the second set, our script finds the mean squared velocity at each energy in bins of 0.005 meV, on up to eight randomly shifted k-meshes.", "BoltzTraP2 interpolated the bands from 293 k-points that symmetry leaves distinct, and misses further points near the edges by about 1 meV. The crystal's lattice planes lie up to 8.5 Å apart, so each k-point near a band edge was put on a line of 12 across the zone, at right angles to those planes. As a check, the sums were repeated with lines of half as many, and with a Fourier series that is smoother from one line to the next, each time with other random shifts. That changes the given tables of Seebeck coefficients and conductivities by 3% or less, with a coefficient's size taken as at least 86 μV/K and at most 500.", "The undoped crystal's own electrons and holes change the coefficient by 10 μV/K or more up to 10¹⁸ per cm³ at 900 K, and the second set's often at heavier doping and lower temperature too. Those values hang on the gap, and on giving electrons and holes the same relaxation time.", "The undoped values hang on the gap, and the coefficient above all on the assumption that electrons and holes have the same relaxation time. At 600 K they hold only for a perfect crystal, since a real one's defects can outnumber so few carriers. At 300 K so few carriers cross the gap that they aren't given.", "A null Seebeck coefficient at one doping is where the Fermi level would lie over 0.5 eV beyond the gap, which wasn't calculated.", "The remaining notes are on the crystal's structure and ground state.", "At its size, the gap in r²SCAN+rVV10 is typically 20 to 40% too narrow, by our tests, and can be under half the real one."]}, "run_times": {"this_property": ["r²SCAN single point, 2 runs (7 atoms): 7 s (36 k-points) and 9 s (147 k-points) on 4 vCPUs (AMD EPYC).", "r²SCAN single point with band energies, 2 runs (7 atoms, 100 k-points): 10 s (bands at 13 k-points) and 14 s (bands at 61 k-points) on 4 vCPUs (AMD EPYC).", "r²SCAN+SOC single point with band energies, 3 runs (7 atoms, 100 k-points): from 10 s (bands at 51 k-points) to 15 s (bands at 64 k-points) on 16 vCPUs, summing to 38 s.", "r²SCAN+SOC single point with band energies, 3 runs (7 atoms, 100 k-points): from 18 s (bands at 4 k-points) to 24 s (bands at 8 k-points) on 4 vCPUs (Intel Xeon), summing to 62 s.", "Gaussian-process model of a hybrid's correction to the bands, 3 runs: 1 to 2 s each on 4 vCPUs (Intel Xeon), summing to 4 s.", "HSE06+SOC single point with band energies, 2 runs (7 atoms, 32 k-points, light settings): 98 s (bands at 16 k-points) and 3.0 min (bands at 20 k-points) on 16 vCPUs (Intel Xeon).", "r²SCAN+SOC single point with band energies (7 atoms, 100 k-points, bands at 185 k-points): 68 s on 16 vCPUs (Intel Xeon).", "BoltzTraP2, band interpolation and Boltzmann transport, 3 runs (7 atoms, 8 bands): from 14 s (232 irreducible k-points) to 18 s (293 irreducible k-points) on 4 vCPUs (AMD EPYC), summing to 49 s.", "BoltzTraP2, band interpolation and search for valleys (7 atoms, 8 bands, 114 irreducible k-points): 5 s on 4 vCPUs (AMD EPYC).", "Together these used 1.9 vCPU-hours."]}}